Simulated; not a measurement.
{"series": "Substitution in water of O=[PH:1]([O-])[F:2], with 3 further water molecules", "what_changes": "the etchant", "about": "These values are gathered from the members' own records, and the series may have further members that aren't given here. A pair of members is compared in the methods that have both. The methods disagree on it if two put it in opposite orders, each by more than any stated margin, and it's otherwise too close to tell if one is within that margin. Signs are counted likewise. A percentage is null where the mean size is within the margin. Agreement between methods doesn't show that they're right.", "quantities": [{"quantity": "the free-energy barrier at 25 °C, in kJ/mol, as the largest rise from the separate reactants, their complex or an intermediate", "methods_and_checks": ["Each cluster is a free molecule, whose name gives the bond that breaks after a dash, or as atoms 1 and 2 of its SMILES, and one step's rate isn't a film's etch rate. The functionals' values are def2-TZVPD single points by PySCF 2.15.1, in SMD water unless another continuum is named, on B3LYP-D4's structures, which a learned potential proposed, and with B3LYP-D4's vibrations. Any CCSD(T) is Psi4 1.11's DLPNO, with MP2's correction to the basis limit and ωB97M-V's solvation. The separate reactants are the cluster alone, and the etchant with its waters, each at 1 mol/L but for water, which is pure. Every method's barrier is along the path whose top is the lowest found by ωB97M-V, though it may start from a minimum beside that path, and every method's highest free energy is on that same path, which needn't be the lowest by the other methods. These calculations missed their check against measurements. ωB97M-V's barriers are 13 kJ/mol (17%) off on average for molecules in water, and order 49 of 53 clearly different pairs rightly, but its differences are about as far off as the measured ones are large. Against films' etch rates it's 27 kJ/mol (30%) off for Si, Ge and their compounds, and 44 (54%) too low for metals' oxides. It orders only 24 of 35 clear pairs of films rightly, and wrongly makes nitride faster than silica in dilute HF, and Ge slower than Si in H₂O₂.", "Water's own path also runs in such a bath, so a barrier above water's doesn't mean that this etchant slows the step.", {"for": ["H₃O⁺ (hydrolysis)"], "about": "H₃O⁺ has to stay beside the bond, and one of its own few waters attacks, so its barrier is probably higher than in a bath. "}], "members": [{"member": "OH⁻", "note": "Direct. Its record lists a doubt.", "ωB97M-V": 81.5, "PBE0-D3(BJ)": 85.5, "r²SCAN-D4": 79.4, "LC-ωPBE-D3(BJ)": 87.2, "CCSD(T)": 90.2, "ωB97M-V in C-PCM": 87.4}, {"member": "H₃O⁺ (hydrolysis)", "note": "Associative.", "PBE0-D3(BJ)": 85.7, "r²SCAN-D4": 84.8, "CCSD(T)": 94.6, "ωB97M-V in C-PCM": 82.8}]}, {"quantity": "the path's highest free energy above the separate reactants at 25 °C, in kJ/mol", "methods_and_checks": ["Each cluster is a free molecule, whose name gives the bond that breaks after a dash, or as atoms 1 and 2 of its SMILES, and one step's rate isn't a film's etch rate. The functionals' values are def2-TZVPD single points by PySCF 2.15.1, in SMD water unless another continuum is named, on B3LYP-D4's structures, which a learned potential proposed, and with B3LYP-D4's vibrations. Any CCSD(T) is Psi4 1.11's DLPNO, with MP2's correction to the basis limit and ωB97M-V's solvation. The separate reactants are the cluster alone, and the etchant with its waters, each at 1 mol/L but for water, which is pure. Every method's barrier is along the path whose top is the lowest found by ωB97M-V, though it may start from a minimum beside that path, and every method's highest free energy is on that same path, which needn't be the lowest by the other methods. These calculations missed their check against measurements. ωB97M-V's barriers are 13 kJ/mol (17%) off on average for molecules in water, and order 49 of 53 clearly different pairs rightly, but its differences are about as far off as the measured ones are large. Against films' etch rates it's 27 kJ/mol (30%) off for Si, Ge and their compounds, and 44 (54%) too low for metals' oxides. It orders only 24 of 35 clear pairs of films rightly, and wrongly makes nitride faster than silica in dilute HF, and Ge slower than Si in H₂O₂.", "Water's own path also runs in such a bath, so a barrier above water's doesn't mean that this etchant slows the step.", {"for": ["H₃O⁺ (hydrolysis)"], "about": "H₃O⁺ has to stay beside the bond, and one of its own few waters attacks, so its barrier is probably higher than in a bath. "}], "members": [{"member": "OH⁻", "ωB97M-V": 81.5, "PBE0-D3(BJ)": 85.5, "r²SCAN-D4": 79.4, "LC-ωPBE-D3(BJ)": 87.2, "CCSD(T)": 90.2, "ωB97M-V in C-PCM": 87.4}, {"member": "H₃O⁺ (hydrolysis)", "PBE0-D3(BJ)": 84.4, "r²SCAN-D4": 81.0, "CCSD(T)": 94.6, "ωB97M-V in C-PCM": 73.1}]}]}